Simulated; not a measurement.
{"formula": "Ba2Pd2In", "space_group": "Fdd2", "property": "orbital make-up of the electronic states", "method": {"name": "r²SCAN, with Löwdin's projections of the states", "program": "our DFT code", "known_error": "In our tests on 61 crystals, our DFT code and VASP agreed within 0.05 eV on a centre and 1 point on a share nine times in ten, but another choice of orbitals often changes a share by 10 to 60% of itself, and typically moves a centre by 0.1 eV, or by 0.3 for an early metal's d and 0.7 for a metal's p."}, "notes": ["Our DFT code projects the states on free atoms' orbitals, made orthogonal by Löwdin's method, and our own script averages over energy, so counts and shares are approximate.", "A shell's centre is the mean energy of the middle 80% of its filled states, over all its element's atoms, and its marks are the means around their 10% and 90% points. Its count includes its share of the bonds, so a formally empty shell has one too.", "Energies are from the Fermi level, and states are counted down to −12 eV, or −17 for Ba 5p, In 5s and In 5p. A shell may have gaps between its marks, so its centre is a mean and needn't be a level. Weight in a distant band can pull a mark far out, and the centre too.", "Densities of states are of both spins, and are converged to about 5%, except beside narrow peaks and in dips. Those at the Fermi level are averaged over about 0.1 eV, so beside a steep edge they take in its tail.", "The rest of the states lies in shells that aren't named, such as most elements' outer s, or in no orbital, as between the atoms. Most metals' empty p shells aren't projected on, so their neighbours' counts and shares take in part of that weight.", "The empty d shell of Ba is projected on for the shares, and not for the counts.", "The d shell of Ba is wide enough to take in part of the neighbours' states, so its weight at the Fermi level can be too high.", "These states are calculated without spin–orbit coupling, which would split Ba 5p and In 5p."], "caution": "The crystal's structure or ground state is in some doubt; see the notes after the results.", "structure": {"cell": {"a": 11.051, "b": 16.651, "c": 6.245}, "sites": [["Ba", "16b", 0.0799, 0.1996, 0], ["Pd", "16b", 0.0836, 0.1282, 0.5012], ["In", "8a", 0, 0, 0.2626]], "relaxed_in": "r²SCAN", "starting_structure": "a guess, made by putting other elements into a structure that a learned potential had relaxed, and scaling its cell"}, "values": {"filled_shells": {"Ba 5p": {"electrons_per_atom": 6.0, "centre_eV": -13.95, "lower_mark_eV": -14.3, "upper_mark_eV": -13.7}, "Pd 4d": {"electrons_per_atom": 9.6, "centre_eV": -2.68, "lower_mark_eV": -3.3, "upper_mark_eV": -2.0}, "In 5s": {"electrons_per_atom": 1.5, "centre_eV": -5.51, "lower_mark_eV": -6.4, "upper_mark_eV": -1.5}, "In 5p": {"electrons_per_atom": 2.7, "centre_eV": -1.75, "lower_mark_eV": -4.8, "upper_mark_eV": -0.1}}, "states_at_the_fermi_level_per_eV_per_atom": 0.69, "mean_states_per_eV_per_atom_in_ranges_from_the_fermi_level": {"−1.5 to 0 eV": 0.45, "−0.3 to 0 eV": 0.71, "0 to 0.3 eV": 0.59, "0 to 1.5 eV": 0.68}, "shares_at_the_fermi_level_percent": {"In 5p": 37, "Ba 5d": 32, "Pd 4d": 17, "In 5s": 1, "the rest": 13}, "states_at_the_fermi_level_per_eV_per_atom_of_its_element": {"Ba 5d": 0.55, "Pd 4d": 0.29, "In 5s": 0.042, "In 5p": 1.3}}, "ground_state": {"method": "r²SCAN", "program": "our DFT code", "energy_above_hull_meV_per_atom": 10, "magnetic_order": "none"}, "notes_on_the_results": {"notes": ["Within 1.5 eV of the Fermi level the density of states, per eV and atom and averaged over about 0.1 eV, is highest (1.09) at +1.30 eV. Within 1.5 eV of the Fermi level it is lowest (0.16) at +0.40 eV.", "The remaining notes are on the crystal's structure and ground state.", "The crystal lies 10 meV per atom above another structure of this formula, one built by analogy with a form of Sr₂Pd₂In, in space group C2/c."]}, "run_times": {"this_property": ["Our DFT code, r²SCAN single point with density of states, 2 runs (10 atoms, 7×7×7 k-mesh, 13×13×13 k-mesh for the density of states): 3.1 to 3.2 min each on 16 vCPUs (Intel Xeon).", "Of these, the runs added for the analysis of the shells (methods run: r²SCAN) used 50 vCPU-minutes.", "Of these, the runs added for the analysis of the Fermi level (methods run: r²SCAN) used 51 vCPU-minutes.", "A calculation may also rest on runs that weren't added for it."]}}